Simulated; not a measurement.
{"property": "how strain changes a point defect's energies", "host": "wurtzite ZnO", "formula": "ZnO", "defect": "Te on a site of O", "symbol": "Te_O", "method": "Plane-wave PAW DFT, in a supercell of 300 sites with one k-point at Γ, Gaussian smearing of 0.01 eV and no symmetry, at 0 K and without vibrations, dispersion or spin–orbit coupling. Each charge starts from its own lowest site, structure and spin, which a search of many sites, rebonded shapes and random moves had found in r²SCAN and HSE06, without strain. HSE06 relaxed the atoms to 0.005 eV/Å without strain, and to 0.01 at each strain of the series. DD-r²SCAN and r²SCAN each moved the atoms again, without strain. Each method has its own lattice and elastic constants, and its cutoff's middle is 510 eV in HSE06, 570 eV in DD-r²SCAN and 570 eV in r²SCAN. DD-r²SCAN is a dielectric-dependent global hybrid on r²SCAN, whose 23.1% of exact exchange is the inverse of r²SCAN's optical permittivity. Each relaxed cell was searched for lower electronic states, with an open shell's net spin held. A strained one starts from the unstrained structure and magnetic order, so another form may come lower under strain. Dipoles come from the stress less the perfect supercell's, averaged over the defect's own symmetry. Charged formation energies have Kumagai and Oba's correction, with r²SCAN's static permittivity and its slope in the strain. Their dipoles take the band edge's own slope, in place of the program's estimated offset.", "known_error": "Against measurements, and as a share of their mean size, HSE06 missed the volumes of 12 dopants in Si, Ge, GaAs and diamond by 20% on average, the pressure shifts of 16 levels in Si, Ge, GaAs and InP by 19%, and the traceless dipoles of 6 defects in Si and diamond by 26%, with every clear sign right. Most of those levels' shifts are largely the band's own. No other host was checked, and so no oxide or nitride.", "definitions": "Strain and stress are positive in tension. The conventional cell's a lies along x and its b in the plane of x and y, and tensors are listed as xx, yy, zz, yz, xz and xy. The elastic dipole is minus the formation energy's slope in the strain, with the atoms' chemical potentials fixed. The relaxation volume is that energy's slope in the pressure, where 1 Å³ is 6.24 meV/GPa. It's the crystal's change of volume at a fixed number of sites. An atom's listed neighbours are only its nearest, and may leave out bonds that are over about a tenth longer. A charged defect's values depend on where its electrons go, and have the Fermi level tied to the valence band's top unless they name the conduction band. Where a strain splits either edge, dipoles and slopes take its mean, while the series takes the highest valence state and the lowest conduction one. Under biaxial strain the crystal is a film on the named plane with a free face, and under uniaxial stress a bar along the named direction with free sides, both by linear elasticity. Planes or directions that are alike in HSE06 are listed apart where another method tells them apart. They may be alike only by chance. Otherwise that method's state has less symmetry, or a slight distortion was averaged away in HSE06, and then which of them is singled out is arbitrary. The values hold only for the printed form and its copies under the host's symmetry. Any form on an unlike site or along an unlike bond (basal instead of along c, or the reverse) wasn't strained, though it can lie close in energy and have slopes of the other sign.", "notes": ["By the search it can also take the charge +2, +4 and +6, at which it wasn't strained."], "host_crystal": {"space_group": "P6_3mc", "a_b_c_Å": {"HSE06": [3.249, 3.249, 5.221], "DD-r²SCAN": [3.226, 3.226, 5.176], "r²SCAN": [3.236, 3.236, 5.211]}, "volume_per_atom_Å3": {"HSE06": 11.94, "DD-r²SCAN": 11.66, "r²SCAN": 11.81}, "bulk_modulus_GPa": {"HSE06": 145, "DD-r²SCAN": 158, "r²SCAN": 150}, "elastic_constants_in_HSE06_GPa": {"C11": 213, "C12": 121, "C13": 105, "C33": 219, "C44": 43, "C66": 46}, "band_gap_eV": {"HSE06": 2.52, "DD-r²SCAN": 3.41, "r²SCAN": 1.26}, "gap_under_pressure_meV_per_GPa": {"HSE06": 16.1, "DD-r²SCAN": 15.4, "r²SCAN": 10.3}, "dipole_to_add_per_unit_charge_for_the_conduction_band_in_HSE06_eV": [1.6, 1.6, 3.6, 0.0, 0.0, 0.0]}, "states": [{"charge": 1, "net_spin_μB": 1, "structure_in_HSE06": {"point_group_within_0.04_Å": "3m", "in_words": "One Te has 4 Zn at 2.52 to 2.66 Å, and lies on a site of O, which in the perfect crystal has 4 neighbours at a mean 1.98 Å. The host's other largest moves are Zn by 0.81 Å, Zn by 0.50 Å, Zn by 0.50 Å and Zn by 0.49 Å. The largest moments, in μB, are 0.51 on Te.", "nearest_atoms_Å": ["Te 0.00 0.00 0.00", "Zn 2.04 -1.18 0.91", "Zn 0.00 2.36 0.91", "Zn -2.04 -1.18 0.90", "Zn -0.01 0.00 -2.66"]}, "Bader_charges_and_volumes_in_HSE06": "Te -0.32 e and 29.8 Å³; the perfect host's O -1.31 e and 13.4 Å³; the perfect host's Zn +1.31 e and 10.4 Å³", "elastic_dipole_eV": {"HSE06": [22.5, 22.5, 16.4, 0.0, 0.0, 0.0], "DD-r²SCAN": [23.9, 23.9, 17.8, 0.0, 0.0, 0.0], "r²SCAN": [20.9, 21.8, 20.0, -0.4, 0.8, 0.8]}, "relaxation_volume_Å3": {"HSE06": 22.5, "DD-r²SCAN": 22.0, "r²SCAN": 22.3}, "relaxation_volume_with_the_Fermi_level_at_the_conduction_band_Å3": {"HSE06": 25.1, "DD-r²SCAN": 24.5, "r²SCAN": 23.9}, "slopes_of_the_formation_energy": {"meV_per_%_of_biaxial_strain": {"(0 0 1)": {"HSE06": -292, "DD-r²SCAN": -295, "r²SCAN": -224}}, "meV_per_%_of_strain_under_uniaxial_stress": {"[1 0 0], [0 1 0]": {"HSE06": -82, "DD-r²SCAN": -81, "r²SCAN": -52}, "[1 1 0]": {"HSE06": -82, "DD-r²SCAN": -81, "r²SCAN": -73}}}}, {"charge": 0, "net_spin_μB": 0, "structure_in_HSE06": {"point_group_within_0.1_Å": "3m", "in_words": "One Te has 4 Zn at 2.47 to 2.50 Å, and lies on a site of O, which in the perfect crystal has 4 neighbours at a mean 1.98 Å. The host's other largest moves are Zn by 0.61 Å, Zn by 0.46 Å, Zn by 0.46 Å and Zn by 0.46 Å.", "nearest_atoms_Å": ["Te 0.00 0.00 0.00", "Zn 0.00 2.31 0.89", "Zn -2.00 -1.16 0.89", "Zn 2.00 -1.16 0.89", "Zn 0.00 0.00 -2.50"]}, "Bader_charges_and_volumes_in_HSE06": "Te -0.68 e and 30.2 Å³", "elastic_dipole_eV": {"HSE06": [19.6, 19.6, 19.6, 0.0, 0.0, 0.0], "DD-r²SCAN": [20.8, 20.8, 20.7, 0.0, 0.0, 0.0], "r²SCAN": [19.7, 19.7, 19.8, 0.0, 0.0, 0.0]}, "relaxation_volume_Å3": {"HSE06": 21.6, "DD-r²SCAN": 21.1, "r²SCAN": 21.1}, "slopes_of_the_formation_energy": {"meV_per_%_of_biaxial_strain": {"(0 0 1)": {"HSE06": -205, "DD-r²SCAN": -203, "r²SCAN": -193}}, "meV_per_%_of_strain_under_uniaxial_stress": {"[1 0 0]": {"HSE06": -58, "DD-r²SCAN": -56, "r²SCAN": -51}}}}], "levels": [{"transition": "(+1/0)", "above_the_valence_band_eV": {"HSE06": 0.88, "DD-r²SCAN": 1.29, "r²SCAN": 0.17}, "growth_of_its_distance_from_the_valence_band_meV_per_GPa": {"HSE06": -5, "DD-r²SCAN": -6, "r²SCAN": -8}, "growth_of_its_distance_from_the_conduction_band_meV_per_GPa": {"HSE06": 21, "DD-r²SCAN": 22, "r²SCAN": 18}}], "agreement_of_the_methods": "Each of the defect's volumes and slopes has 3 methods. Of the 10 that aren't close to zero, they agree on every sign, and their range is a median 12% of the largest size. They agree on the order of the charges' volumes.", "series_in_HSE06": {"hydrostatic_pressure": {"volume_change_%": [-1.5, 0.0, 1.5], "pressure_GPa": [2.25, 0.0, -2.1], "band_gap_eV": [2.559, 2.524, 2.489], "charge_+1": {"change_in_formation_energy_meV": [309, 0, -300], "the_same_at_the_conduction_band_meV": [344, 0, -335], "mean_distance_from_Te_to_its_4_nearest_Zn_Å": [2.547, 2.557, 2.567]}, "charge_0": {"change_in_formation_energy_meV": [298, 0, -290], "mean_distance_from_Te_to_its_4_nearest_Zn_Å": [2.473, 2.48, 2.487]}, "(+1/0)_above_the_valence_band_eV": [0.867, 0.878, 0.887]}, "biaxial_strain_on_(0 0 1)": {"strain_%": [-2.0, -1.0, 0.0, 1.0, 2.0], "stress_GPa": [-4.88, -2.39, 0.0, 2.27, 4.43], "volume_change_per_unit_strain": 1.04, "band_gap_eV": [2.508, 2.519, 2.524, 2.523, 2.516], "rise_of_the_valence_top_beyond_its_mean_slope_meV": [2, 1, 0, 1, 3], "charge_+1": {"change_in_formation_energy_meV": [415, 231, 0, -292, -580], "the_same_at_the_conduction_band_meV": [399, 226, 0, -293, -589], "mean_distance_from_Te_to_its_4_nearest_Zn_Å": [2.537, 2.544, 2.557, 2.563, 2.569]}, "charge_0": {"change_in_formation_energy_meV": [397, 202, 0, -208, -422], "mean_distance_from_Te_to_its_4_nearest_Zn_Å": [2.469, 2.474, 2.48, 2.488, 2.497]}, "(+1/0)_above_the_valence_band_eV": [0.86, 0.848, 0.878, 0.962, 1.036]}, "uniaxial_stress_along_[1 0 0]": {"strain_%": [-1.0, 0.0, 1.0], "stress_GPa": [-1.33, 0.0, 1.3], "volume_change_per_unit_strain": 0.29, "band_gap_eV": [2.506, 2.524, 2.507], "rise_of_the_valence_top_beyond_its_mean_slope_meV": [17, 0, 16], "charge_+1": {"change_in_formation_energy_meV": [95, 0, -67], "the_same_at_the_conduction_band_meV": [77, 0, -84], "mean_distance_from_Te_to_its_4_nearest_Zn_Å": [2.554, 2.557, 2.559]}, "charge_0": {"change_in_formation_energy_meV": [56, 0, -59], "mean_distance_from_Te_to_its_4_nearest_Zn_Å": [2.478, 2.48, 2.482]}, "(+1/0)_above_the_valence_band_eV": [0.839, 0.878, 0.886]}}, "run_times": ["HSE06 relaxation and search for lower states of the perfect supercell, in the DFT code (300 atoms): 42 s on one H200.", "HSE06 relaxation and search for lower states, in the DFT code, 3 runs (300 atoms): 52 to 85 s each on one H100.", "HSE06 relaxations and searches for lower states under strain of the perfect supercell, in the DFT code, 3 runs (300 atoms): 83 to 149 s each on one H200.", "HSE06 relaxations and searches for lower states under strain, in the DFT code, 2 runs (300 atoms): 352 to 495 s each on one H100.", "DD-r²SCAN relaxation and search for lower states of the perfect supercell, in the DFT code (300 atoms): 66 s on one H200.", "DD-r²SCAN relaxation and search for lower states, in the DFT code, 2 runs (300 atoms): 72 to 91 s each on one H100.", "r²SCAN relaxation and search for lower states of the perfect supercell, in the DFT code (300 atoms): 86 s on 32 vCPUs (AMD EPYC).", "r²SCAN relaxation and search for lower states, in the DFT code, 2 runs (300 atoms): 83 to 647 s each on 32 vCPUs (AMD EPYC, AMD EPYC 9755)."]}